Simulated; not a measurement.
{"series": "Adsorption of the fluorocarbons on bare rutile SnO₂(110)", "what_changes": "the carbon frame", "about": "These values are gathered from the members' own records, and the series may have further members that aren't given here. A pair of members is compared in the methods that have both. The methods disagree on it if two put it in opposite orders, each by more than any stated margin, and it's otherwise too close to tell if one is within that margin. Signs are counted likewise. A percentage is null where the mean size is within the margin. Agreement between methods doesn't show that they're right.", "quantities": [{"quantity": "adsorption energy, in eV", "methods_and_checks": ["Plane-wave PAW DFT, with one adsorbate in a periodic slab's cell. A learned potential proposed the poses, r²SCAN+rVV10 relaxed the best, and the other functionals took its lowest structure, which they relaxed again on metals and left as it was elsewhere, so another form may be lower in them. Each value is for the lowest structure found in which the adsorbate stays whole, counted from the clean slab and the free adsorbate, and is negative for binding. A member that reacted in every start, or in effect in its lowest structure, is missing. Reactions weren't searched for and no barrier was calculated, so a member with no remark on a lower product may be only metastable too. Members can also differ in their cell, as each one's coverage shows, and unlike surfaces in their slab's thickness and in how fully they're ended."], "members": [{"member": "CF4", "note": "0.8 per nm²; no bond to the surface; its class is unchecked against measurements", "r²SCAN+rVV10": -0.47, "rev-vdW-DF2": -0.28, "RPBE-D3": -0.14, "HSE06-D3": -0.32, "ωB97M-V": -0.48}, {"member": "C4F6", "note": "0.8 per nm²; C bonded to the surface's O at 1.36 Å; on a denser k-mesh than usual; this state may have a partly filled band, so its energy may depend more than usual on the coverage; its class is unchecked against measurements; its own record has a doubt", "r²SCAN+rVV10": -2.86, "rev-vdW-DF2": -2.95, "RPBE-D3": -2.32}, {"member": "C4F8", "note": "0.8 per nm²; F partly bonded to the surface's Sn at 2.57 Å; its class is unchecked against measurements", "r²SCAN+rVV10": -0.7, "rev-vdW-DF2": -0.44, "RPBE-D3": -0.25, "HSE06-D3": -0.54, "ωB97M-V": -0.73}], "agreement": {"margin": 0.05, "all methods": {"on_each_member's_sign": {"agree": 3, "disagree": 0}, "on_each_pair's_order": {"agree": 3, "disagree": 0}}, "rev-vdW-DF2 against r²SCAN+rVV10": {"on_each_member's_sign": {"agree": 3, "disagree": 0}, "on_each_pair's_order": {"agree": 3, "disagree": 0}, "mean_difference": 0.12, "mean_absolute_difference_as_percent_of_the_mean_size": 13.4, "mean_absolute_difference_in_changes_between_members_as_percent_of_their_mean_size": 14.6}, "RPBE-D3 against r²SCAN+rVV10": {"on_each_member's_sign": {"agree": 3, "disagree": 0}, "on_each_pair's_order": {"agree": 3, "disagree": 0}, "mean_difference": 0.44, "mean_absolute_difference_as_percent_of_the_mean_size": 32.8, "mean_absolute_difference_in_changes_between_members_as_percent_of_their_mean_size": 8.8}, "HSE06-D3 against r²SCAN+rVV10": {"on_each_member's_sign": {"agree": 2, "disagree": 0}, "on_each_pair's_order": {"agree": 1, "disagree": 0}, "mean_difference": 0.155, "mean_absolute_difference_as_percent_of_the_mean_size": 26.5, "mean_absolute_difference_in_changes_between_members_as_percent_of_their_mean_size": 4.3}, "ωB97M-V against r²SCAN+rVV10": {"on_each_member's_sign": {"agree": 2, "disagree": 0}, "on_each_pair's_order": {"agree": 1, "disagree": 0}, "mean_difference": -0.02, "mean_absolute_difference_as_percent_of_the_mean_size": 3.4, "mean_absolute_difference_in_changes_between_members_as_percent_of_their_mean_size": 8.7}}}]}